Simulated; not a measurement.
{"property": "nucleation of a metal on a surface: a small cluster, flat against heaped", "metal": "Al", "atoms": 3, "substrate": "Mo(110)", "series": ["Al clusters on Mo(110), by the number of atoms", "Clusters of 3 atoms on Mo(110), by the metal", "Clusters of 3 Al atoms, by the substrate"], "slab": "The slab was cut from the bulk crystal, and its lowest 48 atoms are held. Its cell has 96 atoms.", "method": "Plane-wave PAW DFT, with a dipole correction, a 3×3 k-mesh and 0.15 eV of Gaussian smearing, from which the energies are extrapolated to none. r²SCAN+rVV10 (cutoff 450 eV) chose the structures. RPBE (420 eV) and PBEsol (420 eV) relaxed those again wherever they give a value, with no wider search. Each of these has its own lattice constant. In the DFT code each final energy had a search for lower electronic states with collinear spins, which doesn't try every magnetic order. There is no spin–orbit, zero-point or thermal term, and no vibrations were calculated. The free atom is in each method's lowest state, which needn't be the real atom's.", "search": "The learned potentials PET-MAD-S v1.6.0 and PET-OMat-S v1.0.0 (with D3) relaxed 200 random, grown and altered starts, and any that split or came within 4.3 Å of its periodic image was dropped. r²SCAN+rVV10 at 450 eV on a 2×2 k-mesh shifted off Γ began to relax 8 of their low structures, and went on with 4, of which 3 had the full settings. A potential also chose some of the relaxations' steps, but every structure here ends on DFT's own forces (at most 0.06 eV/Å, or 0.08 in the other relaxed methods).", "definitions": "A cluster is heaped if an atom sits on top of others, or stands over 1.2 Å above one and clearly further from the slab, so an upright one counts. Any other is called flat, and can be tilted, puckered or even three-dimensional. Either may be a saddle. One under which a bond of the slab has parted counts apart, as reacted. Reactions, alloying and defects weren't searched for. But for their difference, the energies are of the lower of flat and heaped, and a positive binding is a gain.", "known_errors": "This method missed our own marks against measurements. In r²SCAN+rVV10, dimers' binding on metals had a median error of 47% (0.09 eV; always guessing the measured median gives 34%), too strong in 6 of 14, with the right sign in 10 of 11 changes over 0.1 eV. Lone atoms' binding, nearly all on metals, had a median error of 26% (0.53 eV; always guessing the measured median gives 15%), too strong in 21 of 26, with the right sign in 48 of 62 changes over 0.1 eV. Whether the flat cluster of six is the lower gave the observed wetting in 50 of 59 pairs, and wrongly said 'wets' in 9 and 'does not wet' in 0, while guessing that metals alone are wetted gets 50. No nitride, silica or passivated face was among these. A search of twice the effort from another seed, on 25 random pairs of this sort, ended over 0.1 eV lower for 8 of 129 structures and as much higher for 1 (by at most 1.2 eV, or 11% of that one's binding against free atoms). It found 6 forms that the first hadn't, and missed 3. With a denser mesh (and a metal one layer thicker) or a wider sheet, the binding per atom of 12 clusters of four against free atoms moved by at most 0.09 eV (2%). Heaped less flat moved by at most 0.11 eV (10% of its mean size), but for one case whose new search missed the lowest heap, by 2.0 eV.", "energies_eV": {"heaped less flat, for the whole cluster (positive if flat is lower)": {"r²SCAN+rVV10": 2.07, "RPBE": 1.68}, "binding per atom, against lone adatoms": {"r²SCAN+rVV10": 0.24, "RPBE": 0.22, "PBEsol": 0.24}, "binding of the last atom, against a lone adatom": {"r²SCAN+rVV10": 0.36, "RPBE": 0.33, "PBEsol": 0.37}, "energy per atom over the bulk metal": {"r²SCAN+rVV10": -0.71, "RPBE": -0.6, "PBEsol": -0.65}, "binding per atom, against free atoms": {"r²SCAN+rVV10": 4.45, "RPBE": 3.75, "PBEsol": 4.46}}, "agreement_on_the_sign": {"heaped less flat, for the whole cluster (positive if flat is lower)": "all 2 methods agree", "binding per atom, against lone adatoms": "all 3 methods agree"}, "changes_of_form": ["In PBEsol the heaped cluster became flat."], "structures_in_r²SCAN+rVV10": {"surface_cell_ang": [[10.89, -7.7], [7.26, 10.27]], "flat": {"shape": "planar", "raised_atoms": 0, "distances_between_neighbours_ang": [2.65, 2.65, 3.06], "each_atom's_nearest_in_the_slab_ang": ["Mo 2.62, Mo 2.62, Mo 2.92", "Mo 2.59, Mo 2.61, Mo 2.86", "Mo 2.59, Mo 2.61, Mo 2.86"], "heights_over_the_clean_slab's_highest_atom_but_H_ang": [2.09, 2.02, 2.02], "largest_move_of_a_slab_atom_but_H_ang": 0.1, "bader_charge_e": 1.32, "atoms'_Hirshfeld_moments_muB": [0.0, 0.0, 0.0], "moment_of_the_cell_muB": 0.0, "work_function_eV": 4.57, "binding_within_the_cluster_lifted_off_and_frozen_eV": 3.96, "binding_of_that_frozen_cluster_to_the_slab_eV": 9.4, "distance_to_its_periodic_image_ang": 9.5, "atoms_from_its_middle_ang": ["Al -1.18 0.83 0.05", "Al -0.30 -1.67 -0.02", "Al 1.47 0.83 -0.02"], "nearest_slab_atoms_ang": ["Mo 0.71 -0.50 -2.11", "Mo -1.12 -3.11 -2.03", "Mo 2.56 2.10 -2.03", "Mo -2.06 -0.57 -1.98", "Mo -0.15 2.13 -1.98", "Mo -2.91 2.05 -1.96", "Mo 3.43 -0.48 -1.97", "Mo 1.59 -3.08 -1.97"]}, "heaped": {"shape": "planar", "raised_atoms": 1, "distances_between_neighbours_ang": [2.53, 2.54, 3.24], "each_atom's_nearest_in_the_slab_ang": ["Mo 2.60, Mo 2.65, Mo 2.78", "Mo 3.91", "Mo 2.56, Mo 2.65, Mo 2.85"], "heights_over_the_clean_slab's_highest_atom_but_H_ang": [2.06, 3.88, 2.03], "largest_move_of_a_slab_atom_but_H_ang": 0.11, "atoms'_Hirshfeld_moments_muB": [0.0, 0.0, 0.0], "moment_of_the_cell_muB": 0.0, "work_function_eV": 4.51, "binding_within_the_cluster_lifted_off_and_frozen_eV": 3.92, "binding_of_that_frozen_cluster_to_the_slab_eV": 7.36, "distance_to_its_periodic_image_ang": 10.8, "atoms_from_its_middle_ang": ["Al 1.62 -0.25 -0.60", "Al 0.00 0.44 1.23", "Al -1.62 -0.18 -0.63"], "nearest_slab_atoms_ang": ["Mo -2.37 -1.51 -2.68", "Mo 2.25 1.18 -2.67", "Mo 0.34 -1.49 -2.57", "Mo -0.44 1.16 -2.59", "Mo 3.12 -1.46 -2.60", "Mo -3.22 1.12 -2.60"]}}, "lone_adatom": {"binding_against_the_free_atom_eV": {"r²SCAN+rVV10": 4.21, "RPBE": 3.54, "PBEsol": 4.22}, "in_r²SCAN+rVV10": {"each_atom's_nearest_in_the_slab_ang": ["Mo 2.54, Mo 2.54, Mo 2.88, Mo 2.88"], "heights_over_the_clean_slab's_highest_atom_but_H_ang": [1.93], "largest_move_of_a_slab_atom_but_H_ang": 0.08, "bader_charge_e": 0.57, "atoms'_Hirshfeld_moments_muB": [0.0], "moment_of_the_cell_muB": 0.0, "work_function_eV": 4.64}}, "free_atom's_unpaired_electrons": {"r²SCAN+rVV10": 1.0, "RPBE": 1.0, "PBEsol": 1.0}, "bulk_metal_cohesive_energy_eV": {"r²SCAN+rVV10": 3.74, "RPBE": 3.16, "PBEsol": 3.81}, "clean_slab_in_r²SCAN+rVV10": {"work_function_eV": 4.75}, "other_runs": "Those of the lone adatom, the clean slab and the other references are in this pair's record of two atoms, and each smaller cluster's in its own.", "run_times": ["search for a cluster's structures on the learned potential PET-MAD-S v1.6.0 (99 atoms): 349 s on 8 vCPUs (Intel Xeon).", "search for a cluster's structures on the learned potential PET-OMat-S v1.0.0 (99 atoms): 304 s on 8 vCPUs (Intel Xeon).", "r²SCAN+rVV10 points of a first look at a cluster (first steps chosen on PET-MAD-S v1.6.0, corrected to them), in the DFT code, 3 runs (99 atoms): 340 to 438 s each on 8 vCPUs (AMD EPYC 9755, Intel Xeon).", "r²SCAN+rVV10 points of a first look at a cluster (first steps chosen on PET-OMat-S v1.0.0, corrected to them), in the DFT code, 5 runs (99 atoms): 174 to 526 s each on 8 vCPUs (AMD EPYC, AMD EPYC 9755, Intel Xeon).", "r²SCAN+rVV10 points that relax a cluster (first steps chosen on PET-MAD-S v1.6.0, corrected to them), in the DFT code (99 atoms): 255 s on 8 vCPUs (Intel Xeon).", "r²SCAN+rVV10 points that relax a cluster, with the search for lower states (first steps chosen on PET-OMat-S v1.0.0, corrected to them), in the DFT code, 2 runs (99 atoms): 719 to 1,220 s each on 32 vCPUs (AMD EPYC 9755, Intel Xeon).", "r²SCAN+rVV10 points that relax a cluster, with the search for lower states (first steps chosen on PET-MAD-S v1.6.0, corrected to them), in the DFT code (99 atoms): 1,481 s on 32 vCPUs (Intel Xeon).", "RPBE points that relax a cluster, with the search for lower states (first steps chosen on PET-OMat-S v1.0.0, corrected to them), in the DFT code, 2 runs (99 atoms): 501 to 625 s each on 32 vCPUs (AMD EPYC 9755, Intel Xeon).", "PBEsol points that relax a cluster, with the search for lower states (first steps chosen on PET-OMat-S v1.0.0, corrected to them), in the DFT code, 2 runs (99 atoms): 506 to 793 s each on 32 vCPUs (Intel Xeon).", "r²SCAN+rVV10 single points of a cluster lifted off its slab, with the search for lower states, in the DFT code, 2 runs (3 atoms): 240 to 329 s each on 8 vCPUs (AMD EPYC 9755)."]}